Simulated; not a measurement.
{"property": "the energy of A steps against B steps, from triangular islands", "crystal": "fcc Rh", "terrace": "(111)", "island_atoms": 15, "series": ["Triangular islands of Rh on Rh(111), by the island's size", "Triangular islands of 15 atoms on their own metals' close-packed faces, by the metal"], "method": "Plane-wave PAW DFT in VASP 6.6.1, in r²SCAN+rVV10, PBEsol and RPBE, with the dataset Rh (made for PBE), a cutoff of 400 eV and 0.3 eV of first-order Methfessel–Paxton smearing, from which the energies are extrapolated to none. In rVV10, b is 11.95. PBEsol relaxed the atoms, keeping their symmetry, until no force passed 0.014 eV/Å, with rough real-space projectors and 4 k-points in the whole zone. Each method's energy is a single point on that structure, stretched to the method's own bulk lattice, on 9 k-points in PBEsol and as dense a mesh in the others. The runs have no spin. There is no spin–orbit, zero-point or thermal term. No reconstruction was tried, though some real faces and edges have one. Each island lies on a 6×6 slab of 4 layers, whose lower half is held (159 atoms in all). The single points have a dipole correction.", "definitions": "Two equilateral islands of 15 Rh atoms, one layer high and on the crystal's own sites, point opposite ways. One has only A steps, with square microfacets, and the other only B steps, with triangular ones. A positive difference favours B steps. It includes the corners' difference and the islands' interaction with their periodic images, so it only approaches that of long steps. The outline is taken as that of a triangle with the island's area, 16.4 atomic lengths, where an atomic length is the distance between the terrace's nearest neighbours.", "known_errors": "It hasn't been checked against measurements. The slab's thickness and the cell's width weren't varied, so their errors are unknown.", "A_island's_energy_minus_the_B_island's_meV": {"r²SCAN+rVV10": 715, "PBEsol": 638, "RPBE": 639}, "that_for_each_atomic_length_of_outline_meV": {"r²SCAN+rVV10": 43.5, "PBEsol": 38.8, "RPBE": 38.9}, "agreement": "The methods agree on its sign, and their range is 12% of their mean.", "change_in_PBEsol's_difference_on_the_relaxation's_coarser_k_mesh_and_projectors": "-12 meV (2%)", "in_PBEsol": {"atomic_length_ang": 2.669, "A island": {"fall_by_relaxation_eV": 0.7, "mean_bond_within_the_island_ang": 2.613, "mean_height_above_the_clean_terrace_ang": 2.1, "work_function_eV": 4.84, "island's_atoms_ang": ["Rh 1.25 0.72 14.01", "Rh -0.07 -1.53 14.04", "Rh -1.41 -3.81 14.06", "Rh -2.72 -6.11 14.04", "Rh -4.00 -8.37 14.01", "Rh -1.36 0.70 14.04", "Rh -2.69 -1.55 14.09", "Rh -4.00 -3.83 14.09", "Rh -5.29 -6.11 14.04", "Rh -4.00 0.68 14.06", "Rh -5.32 -1.55 14.09", "Rh -6.60 -3.81 14.06", "Rh -6.65 0.70 14.04", "Rh -7.94 -1.53 14.04", "Rh -9.25 0.72 14.01"]}, "B island": {"fall_by_relaxation_eV": 0.84, "mean_bond_within_the_island_ang": 2.604, "mean_height_above_the_clean_terrace_ang": 2.11, "work_function_eV": 4.79, "island's_atoms_ang": ["Rh 1.47 0.85 14.02", "Rh 2.74 3.08 14.05", "Rh 4.08 5.35 14.06", "Rh 5.38 7.64 14.05", "Rh 6.67 9.86 14.02", "Rh 4.04 0.84 14.05", "Rh 5.37 3.10 14.10", "Rh 6.67 5.36 14.10", "Rh 7.97 7.64 14.05", "Rh 6.67 0.86 14.06", "Rh 7.98 3.10 14.10", "Rh 9.26 5.35 14.06", "Rh 9.31 0.84 14.05", "Rh 10.60 3.08 14.05", "Rh 11.88 0.85 14.02"]}}, "bulk_lattices_ang": {"r²SCAN+rVV10": {"a": 3.795}, "PBEsol": {"a": 3.774}, "RPBE": {"a": 3.848}}, "doubts": ["This metal is nearly magnetic, and spin wasn't tried, so r²SCAN+rVV10's values may not be of its lowest state."], "run_times": ["r²SCAN+rVV10 fit of a bulk lattice, in VASP (1 atoms): 94 s on 16 vCPUs (AMD EPYC).", "PBEsol fit of a bulk lattice, in VASP (1 atoms): 28 s on 16 vCPUs (Intel Xeon).", "RPBE fit of a bulk lattice, in VASP (1 atoms): 28 s on 16 vCPUs (AMD EPYC).", "PBEsol relaxation of a slab, in VASP (4 atoms): 22 s on 16 vCPUs (Intel Xeon).", "PBEsol relaxation of a slab, in VASP, 2 runs (159 atoms): 2,974 to 3,798 s each on 32 vCPUs (AMD EPYC, Intel Xeon).", "r²SCAN+rVV10 single point of a slab, in VASP, 2 runs (159 atoms): 6,500 to 11,090 s each on 32 vCPUs (AMD EPYC, Intel Xeon).", "PBEsol single point of a slab, in VASP, 2 runs (159 atoms): 5,668 to 6,199 s each on 32 vCPUs (AMD EPYC).", "RPBE single point of a slab, in VASP, 2 runs (159 atoms): 4,657 to 5,486 s each on 32 vCPUs (AMD EPYC, Intel Xeon)."]}